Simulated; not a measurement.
{"property": "nucleation of a metal on a surface: a small cluster", "metal": "Ti", "atoms": 2, "substrate": "bare RuO₂(110)", "series": ["Ti clusters on bare RuO₂(110), by the number of atoms", "Clusters of 2 atoms on bare RuO₂(110), by the metal", "Clusters of 2 Ti atoms, by the substrate"], "slab": "The slab was cut from the bulk crystal, with 3 trilayers. The lowest is held at the bulk's places. Its cell has 108 atoms. This slab's lowest state is magnetic in r²SCAN+rVV10, and more weakly so in RPBE, which wasn't checked against a measurement.", "method": "Plane-wave PAW DFT, with a dipole correction, a 3×3 k-mesh and 0.15 eV of Gaussian smearing, from which the energies are extrapolated to none. PBEsol (cutoff 510 eV) chose the structures. r²SCAN+rVV10 (570 eV) and RPBE (510 eV) relaxed those again wherever they give a value, with no wider search. All are on r²SCAN+rVV10's lattice. In the DFT code each final energy had a search for lower electronic states with collinear spins, which doesn't try every magnetic order. There is no spin–orbit, zero-point or thermal term, and no vibrations were calculated. The free atom is in each method's lowest state, which needn't be the real atom's.", "search": "The learned potentials PET-MAD-S v1.6.0 and PET-OMat-S v1.0.0 (with D3) and a third one relaxed 486 random, grown and altered starts, some of them as deep as the lone adatom, and any that split or came within 4.3 Å of its periodic image was dropped. PBEsol at 450 eV on a 2×2 k-mesh shifted off Γ began to relax 16 of their low structures, and went on with 1, of which 1 had the full settings. A potential also chose some of the relaxations' steps, but every structure here ends on DFT's own forces (at most 0.06 eV/Å, or 0.08 in the other relaxed methods). The lone adatom was relaxed from a structure that another search had found.", "definitions": "On the learned potentials most of this metal's clusters break bonds of this surface, so flat and heaped ones aren't compared. The energies are of the lowest structure that was met by relaxing clusters onto the surface, and include any reaction, so the binding against free atoms is only a lower bound. A positive binding is a gain.", "known_errors": "This method missed our own marks against measurements. In r²SCAN+rVV10, dimers' binding on metals had a median error of 47% (0.09 eV; always guessing the measured median gives 34%), too strong in 6 of 14, with the right sign in 10 of 11 changes over 0.1 eV. Lone atoms' binding, nearly all on metals, had a median error of 26% (0.53 eV; always guessing the measured median gives 15%), too strong in 21 of 26, with the right sign in 48 of 62 changes over 0.1 eV. Whether the flat cluster of six is the lower gave the observed wetting in 50 of 59 pairs, and wrongly said 'wets' in 9 and 'does not wet' in 0, while guessing that metals alone are wetted gets 50. No nitride, silica or passivated face was among these. A search of twice the effort from another seed, on 5 random pairs of this sort, ended over 0.1 eV lower for 3 of 10 structures and as much higher for 1 (by at most 0.6 eV, or 4% of that one's binding against free atoms).", "doubts": ["Some of these results are doubtful; see the notes after them."], "energies_eV": {"binding per atom, against lone adatoms": {"PBEsol": 0.83, "r²SCAN+rVV10": 0.75, "RPBE": 0.31}, "energy per atom over the bulk metal": {"PBEsol": -3.46, "r²SCAN+rVV10": -3.71, "RPBE": -3.38}, "binding per atom, against free atoms": {"PBEsol": 9.29, "r²SCAN+rVV10": 8.58, "RPBE": 8.19}}, "agreement_on_the_sign": {"binding per atom, against lone adatoms": "all 3 methods agree"}, "structures_in_PBEsol": {"surface_cell_ang": [[11.25, 0.0], [-4.16, 10.45]], "lowest": {"shape": "a line", "distances_between_neighbours_ang": [3.21], "each_atom's_nearest_in_the_slab_ang": ["O 1.86, O 1.88, O 1.88, O 1.95", "O 1.85, O 1.87, O 1.89"], "heights_over_the_clean_slab's_highest_atom_but_H_ang": [0.68, 0.43], "slab_bonds_parted": {"O–Ru": 2}, "largest_move_of_a_slab_atom_but_H_ang": 3.98, "bader_charge_e": 3.71, "atoms'_Hirshfeld_moments_muB": [0.0, 0.0], "moment_of_the_cell_muB": 3.3, "work_function_eV": 4.53, "binding_within_the_cluster_lifted_off_and_frozen_eV": 1.69, "binding_of_that_frozen_cluster_to_the_slab_eV": 16.89, "distance_to_its_periodic_image_ang": 9.4, "atoms_from_its_middle_ang": ["Ti -0.71 -1.43 0.13", "Ti 0.71 1.43 -0.13"], "nearest_slab_atoms_ang": ["O 0.68 3.27 -0.38", "O 0.23 -0.05 0.93", "O 1.02 1.06 -1.93", "O -2.52 -1.52 -0.37", "O -0.05 -3.13 -0.33", "O -0.35 -0.96 -1.73", "Ru -1.46 -2.63 -1.80", "Ru -1.05 0.99 -1.84", "Ru 2.23 2.66 -1.80", "Ru 1.70 -0.85 -1.82", "O -1.63 2.84 -1.74"]}}, "lone_adatom": {"binding_against_the_free_atom_eV": {"PBEsol": 8.45, "r²SCAN+rVV10": 7.83, "RPBE": 7.89}, "in_PBEsol": {"each_atom's_nearest_in_the_slab_ang": ["O 1.76, O 1.84, O 1.97"], "heights_over_the_clean_slab's_highest_atom_but_H_ang": [0.7], "slab_bonds_parted": {"O–Ru": 2}, "largest_move_of_a_slab_atom_but_H_ang": 2.25, "bader_charge_e": 1.79, "atoms'_Hirshfeld_moments_muB": [0.0], "moment_of_the_cell_muB": 5.1, "work_function_eV": 4.85}}, "free_atom's_unpaired_electrons": {"PBEsol": 4.0, "r²SCAN+rVV10": 4.0, "RPBE": 3.7}, "bulk_metal_cohesive_energy_eV": {"PBEsol": 5.82, "r²SCAN+rVV10": 4.88, "RPBE": 4.81}, "clean_slab_in_PBEsol": {"work_function_eV": 5.39}, "notes_on_the_results": {"doubts": ["On the learned potentials, bonds of the slab parted under 87% of the clusters of four that were let down on it. Such structures are many, so a lower one may well have been missed, for the lone adatom too.", "The clean slab is magnetic in PBEsol, r²SCAN+rVV10 and RPBE, which may be an artefact, and the energies there include whatever of that magnetism the metal quenches."]}, "run_times": ["relaxations with a learned potential, and not DFT, 3 runs (109 to 110 atoms): 9 to 17 s each on one shared H100.", "search for a cluster's structures on the learned potential PET-MAD-S v1.6.0, 2 runs (109 to 110 atoms): 411 to 1,415 s each on 8 vCPUs (AMD EPYC).", "search for a cluster's structures on the learned potential PET-OMat-S v1.0.0, 2 runs (109 to 110 atoms): 529 to 1,006 s each on 8 vCPUs (AMD EPYC).", "PBEsol points of a first look at a cluster, in the DFT code, 8 runs (109 to 110 atoms): 184 to 770 s each on 16 vCPUs (AMD EPYC, Intel Xeon, Intel Xeon 6975P-C).", "PBEsol points of a first look at a cluster (first steps chosen on PET-MAD-S v1.6.0, corrected to them), in the DFT code, 3 runs (109 to 110 atoms): 254 to 399 s each on 16 vCPUs (AMD EPYC, AMD EPYC 9755, Intel Xeon).", "PBEsol points of a first look at a cluster (first steps chosen on PET-OMat-S v1.0.0, corrected to them), in the DFT code, 3 runs (109 to 110 atoms): 275 to 326 s each on 16 vCPUs (Intel Xeon).", "PBEsol points that relax a cluster, in the DFT code, 2 runs (109 to 110 atoms): 330 to 589 s each on 16 vCPUs (Intel Xeon).", "PBEsol points that relax a cluster, with the search for lower states, in the DFT code, 2 runs (109 to 110 atoms): 1,039 to 1,572 s each on 32 vCPUs (AMD EPYC 9755).", "search for a cluster's structures at the lone adatom's depth, on the learned potential PET-MAD-S v1.6.0, 2 runs (110 atoms): 168 to 180 s each on 16 vCPUs (AMD EPYC, Intel Xeon).", "search for a cluster's structures at the lone adatom's depth, on the learned potential PET-OMat-S v1.0.0, 2 runs (110 atoms): 114 to 168 s each on 16 vCPUs (AMD EPYC, Intel Xeon).", "PBEsol points of a first look at a cluster (first steps chosen on PET-MAD-S v1.6.0, corrected to them), in the DFT code, 4 runs (110 atoms): 33 to 53 s each on one H100.", "PBEsol points of a first look at a cluster (first steps chosen on PET-OMat-S v1.0.0, corrected to them), in the DFT code, 4 runs (110 atoms): 29 to 52 s each on one H100.", "r²SCAN+rVV10 points that relax a cluster, with the search for lower states, in the DFT code, 2 runs (109 to 110 atoms): 1,529 to 1,845 s each on 32 vCPUs (AMD EPYC 9755).", "RPBE points that relax a cluster, with the search for lower states, in the DFT code, 3 runs (109 to 110 atoms): 533 to 2,151 s each on 32 vCPUs (AMD EPYC 9755).", "PBEsol single points of a cluster lifted off its slab, with the search for lower states, in the DFT code (2 atoms): 29 s on 8 vCPUs (AMD EPYC 9755).", "r²SCAN+rVV10 relaxation of a clean slab (108 atoms): 725 s on 16 vCPUs (AMD EPYC).", "PBEsol relaxation of a clean slab, 2 runs (108 atoms): 105 to 591 s each on 16 vCPUs (AMD EPYC).", "test of whether clusters break a slab's bonds, on the learned potential PET-MAD-S v1.6.0 (112 atoms): 510 s on 4 vCPUs (AMD EPYC).", "test of whether clusters break a slab's bonds, on the learned potential PET-OMat-S v1.0.0 (112 atoms): 337 s on 4 vCPUs (AMD EPYC).", "drawing of a cluster's random starts, 5 runs (109 to 111 atoms): 3 to 5 s each on 4 vCPUs (Intel Xeon).", "PBEsol points that relax a cluster (first steps chosen on PET-OMat-S v1.0.0, corrected to them), in the DFT code (109 atoms): 132 s on 16 vCPUs (AMD EPYC).", "PBEsol points that relax a cluster, with the search for lower states (first steps chosen on PET-MAD-S v1.6.0, corrected to them), in the DFT code (109 atoms): 822 s on 32 vCPUs (AMD EPYC 9755).", "RPBE relaxation of a clean slab, 2 runs (108 atoms): 111 to 871 s each on 16 vCPUs (AMD EPYC, Intel Xeon).", "PBEsol points that relax a cluster, with the search for lower states, in the DFT code (109 atoms): 174 s on one H100.", "r²SCAN+rVV10 points that relax a cluster, with the search for lower states, in the DFT code (109 atoms): 89 s on one H100.", "RPBE points that relax a cluster, with the search for lower states, in the DFT code (109 atoms): 112 s on one H100.", "PBEsol single point of a clean slab, with the search for lower states, in the DFT code (108 atoms): 368 s on 16 vCPUs (AMD EPYC).", "PBEsol states of a free atom in the DFT code (1 atoms): 69 s on 8 vCPUs (AMD EPYC).", "PBEsol relaxation of a bulk metal in the DFT code (2 atoms): 9 s on 8 vCPUs (AMD EPYC).", "r²SCAN+rVV10 single point of a clean slab, with the search for lower states, in the DFT code (108 atoms): 645 s on 16 vCPUs (AMD EPYC).", "r²SCAN+rVV10 states of a free atom in the DFT code (1 atoms): 54 s on 8 vCPUs (AMD EPYC).", "r²SCAN+rVV10 relaxation of a bulk metal in the DFT code (2 atoms): 18 s on 8 vCPUs (AMD EPYC).", "RPBE single point of a clean slab, with the search for lower states, in the DFT code (108 atoms): 355 s on 16 vCPUs (AMD EPYC).", "RPBE states of a free atom in the DFT code (1 atoms): 61 s on 8 vCPUs (AMD EPYC).", "RPBE relaxation of a bulk metal in the DFT code (2 atoms): 9 s on 8 vCPUs (AMD EPYC)."]}